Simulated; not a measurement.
{"formula": "LaCrSi2", "space_group": "Cmcm", "property": "altermagnetism and spin splitting", "method": {"name": "r²SCAN", "program": "dft", "known_error": "Its classing of a given order agreed with a second analysis for all 137 antiferromagnets in our tests, so it is as sure as the calculated order and structure."}, "notes": ["In the calculated order, spins are opposed in all of the Cr–Cr pairs at 2.99 Å and in none at 4.18 Å. The real crystal's pattern can be another.", "The remaining notes are on the crystal's structure and ground state.", "r²SCAN can give a metal moments that are too large, or that the real one lacks, and can choose the wrong order."], "structure": {"cell": {"a": 4.288, "b": 17.66, "c": 4.175}, "sites": [["La", "4c", 0, 0.1001, 0.25], ["Cr", "4c", 0, 0.7506, 0.25], ["Si", "4c", 0, 0.3294, 0.25], ["Si", "4c", 0, 0.4664, 0.25]], "relaxed_in": "r²SCAN", "starting_structure": "a guess, made by putting other elements into another crystal's structure, and relaxing or resizing it with learned potentials"}, "values": {"is_altermagnet": false, "largest_spin_moment_within_a_sphere_μB": 3.17}, "ground_state": {"method": "r²SCAN", "program": "dft", "energy_above_hull_meV_per_atom": 0, "magnetic_order": "antiferromagnetic"}, "notes_on_the_results": {"notes": ["It isn't an altermagnet, since a translation takes one spin's atoms to the other's, which makes the two spins' bands the same at every k-point. None of the orders that were searched is one."]}}